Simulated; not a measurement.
{"series": "Ions by the loss of OtBu from Bi(OtBu)ₙ, in the gas", "what_changes": "the number of OtBu ligands, n", "about": "These values are gathered from the members' own records, and the series may have further members that aren't given here. A pair of members is compared in the methods that have both. The methods disagree on it if two put it in opposite orders, each by more than any stated margin, and it's otherwise too close to tell if one is within that margin. Signs are counted likewise. A percentage is null where the mean size is within the margin. Agreement between methods doesn't show that they're right.", "quantities": [{"quantity": "the threshold at 0 K of dissociative attachment, with the electron on what is lost, in eV", "methods_and_checks": ["A threshold is the least energy that an electron has to bring for the parts at rest, with no barrier or resonance calculated, and a negative one means that the step gives out energy. Single points in PySCF, in a triple-zeta basis with diffuse functions (quadruple zeta for CCSD(T)), on ωB97X-D3(BJ) structures, with a shared spin–orbit shift and, unless the value is vertical, zero-point energy. A member may never have been made. Each ion has the lowest form that any start reached. Other isomers weren't searched for, and may lie lower. Thresholds of attachment aren't checked against measurements."], "members": [{"member": "e⁻ + Bi(OtBu) → Bi + OtBu⁻", "ωB97M-V": 0.54, "PBE0-D3(BJ)": 0.58, "r²SCAN-D4": 0.52, "B2GP-PLYP-D3(BJ)": 0.57, "CCSD(T)": 0.38}, {"member": "e⁻ + Bi(OtBu)3 → Bi(OtBu)2 + OtBu⁻", "ωB97M-V": 1.06, "PBE0-D3(BJ)": 1.04, "r²SCAN-D4": 0.99, "B2GP-PLYP-D3(BJ)": 1.11}], "agreement": {"margin": 0.05, "all methods": {"on_each_member's_sign": {"agree": 2, "disagree": 0}, "on_each_pair's_order": {"agree": 1, "disagree": 0}}, "PBE0-D3(BJ) against ωB97M-V": {"on_each_member's_sign": {"agree": 2, "disagree": 0}, "on_each_pair's_order": {"agree": 1, "disagree": 0}, "mean_difference": 0.01, "mean_absolute_difference_as_percent_of_the_mean_size": 3.7, "mean_absolute_difference_in_changes_between_members_as_percent_of_their_mean_size": 11.5}, "r²SCAN-D4 against ωB97M-V": {"on_each_member's_sign": {"agree": 2, "disagree": 0}, "on_each_pair's_order": {"agree": 1, "disagree": 0}, "mean_difference": -0.045, "mean_absolute_difference_as_percent_of_the_mean_size": 5.6, "mean_absolute_difference_in_changes_between_members_as_percent_of_their_mean_size": 9.6}, "B2GP-PLYP-D3(BJ) against ωB97M-V": {"on_each_member's_sign": {"agree": 2, "disagree": 0}, "on_each_pair's_order": {"agree": 1, "disagree": 0}, "mean_difference": 0.04, "mean_absolute_difference_as_percent_of_the_mean_size": 5.0, "mean_absolute_difference_in_changes_between_members_as_percent_of_their_mean_size": 3.8}}}]}